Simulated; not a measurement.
{"material": "R-3m Sb(0001) on P6₃/mmc BaNiO₃(10-10)", "family": "metals on semiconductors and insulators", "design": {"substrate": "BaNiO3", "film": "Sb", "fit": 1}, "method": "One abrupt interface between two stoichiometric slabs in vacuum, at 0 K, with the film strained to the substrate. Indices are on the axes of each space group's standard setting. Each crystal was relaxed beforehand in r²SCAN+rVV10 in VASP. The learned potential PET-MAD ranked its faces and endings, and with D3 chose the arrangement, and but for magnetic metals and some other magnets set the film's thinning and inner displacements and each slab's far face, which DFT holds as they are. r²SCAN+rVV10 in our DFT code (PAW, 480 eV, dipole correction) relaxed up to 6 Å on each side of the interface, and the same atoms of each slab alone, for up to three pairs of endings. The values are those of the pair with the highest work of separation less the cost of its two cuts, which is the potential's less what the bare slabs gain in DFT. Band edges are those of the unstrained bulk crystals in HSE06, plus any spin–orbit shift from r²SCAN in VASP, lined up by the atoms' potentials in each slab's middle, and followed to the interface along any field there.", "check_against_measurements": {"summary": "The barriers were compared with published measurements on 249 pairs, whatever face was measured and with a pair's two barriers related by its measured gap, and were 0.45 eV off for electrons and 0.53 for holes (root mean square), with the largest misses on wide gaps. Their differences between two substrates under one metal beat predicting none, though for electrons only narrowly without the gaps of over 5 eV, but those between two metals on one substrate didn't: they were 0.44 eV off against 0.38, though 70% of those measured at 0.2 eV or more had the right sign. The works were compared with those of 62 pairs, mostly from liquid drops on ceramics or glass and then raised by 28% (the median by which the solid metals' calculated surface energies exceed their liquids' measured surface tensions), and were 0.76 J/m² too high on average, most of all on nitrides, SiC and diamond, and their differences were worse than predicting none (1.04 against 0.54 J/m²). The dipole is unchecked. Where two metals' barriers were calculated to differ by 0.65 eV or more, the measured difference was typically a third of that, so a ranking of metals is the calculation's, and may not hold in real contacts. The 25 electron barriers that were calculated at 0.6 eV or less, with 1.5 eV or more for holes, were 0.5 eV too low on average. About a fifth of the library was added after this comparison: most of its magnets, ordered alloys and semimetals, every crystal of over 24 atoms, and those with Pr, Nd or a noble gas. Eleven electron barriers with those metals, seven of them Cr's, were then 0.77 eV off, or 0.43 without Cr on BN, which was 2.2 eV too low. Three more were stopped unfinished.", "properties": {"electron barrier": {"bar": "missed, with an error in a change of substrate of 0.63 eV, against a bar of 0.40 and 1.31 for predicting no change", "least_change_taken_as_resolved": "0.65 eV"}, "hole barrier": {"bar": "missed, with an error in a change of substrate of 0.80 eV, against a bar of 0.40 and 1.71 for predicting no change", "least_change_taken_as_resolved": "0.8 eV"}}, "failed": {"a barrier's change between two metals on one substrate": "an error of 0.44 eV, against a bar of 0.40 and 0.38 for predicting no change", "work of separation": "an error in a change of 1.04 J/m², against a bar of 0.45 and 0.54 for predicting no change"}}, "known_limit": "Against measurements of liquid metals on crystals with a gap, this method's works of separation did worse than predicting no change. They are those of ideal, clean faces, and can be many times the measured ones, above all on diamond, SiC and nitrides.", "warnings": ["Nothing tests how far the two crystals would react in time, or whether this interface could be grown. Other faces, endings or oxygen contents can give very different values."], "caution": "Some of these results are doubtful; see the notes after them.", "substrate": {"formula": "BaNiO3", "space_group": "P6_3/mmc", "lattice_lengths_A": [5.616, 5.616, 4.764], "face": "(10-10)", "cells_in_the_ending": 1, "outer_planes_before_relaxing": "BaO, O₂ at 0.9 Å, Ni₂ at 1.6 Å, O₂ at 2.3 Å", "on_the_relaxed_bare_face": "each element's outermost atom lies at a depth of 0.0 Å for O, 0.0 Å for Ba and 1.4 Å for Ni", "hse06_gap_eV": 3.2, "r2scan_rvv10_gap_without_spin_orbit_coupling_eV": 1.62, "spin_orbit_coupling_included": true, "bare_ionisation_energy_eV": 5.3, "bare_electron_affinity_eV": 2.1}, "film": {"formula": "Sb", "space_group": "R-3m", "lattice_lengths_A": [4.33, 4.33, 11.337], "face": "(0001)", "cells_in_the_ending": 1, "outer_planes_before_relaxing": "Sb, Sb at 1.5 Å", "note": "The lattice lengths are the unstrained crystal's, and the bare levels the strained film's.", "bare_work_function_eV": 4.06}, "fit": "7 cells of Sb(0001) on 4 of BaNiO₃(10-10), with [5-4-10] along [1-216], in 107.0 Å² and 256 atoms; the film is strained by −2.0% and −4.0% in the plane and +4.0% along its normal", "values": {"electron_barrier_eV": 1.21, "hole_barrier_eV": 1.99, "work_of_separation_J_per_m2": 0.31, "shortest_distance_across_A": 3.03, "interface_dipole_eV": 0.75}, "standard_errors": {}, "definitions": {"electron_barrier_eV": "The substrate's conduction edge less the Fermi level.", "hole_barrier_eV": "The Fermi level less the substrate's valence edge.", "work_of_separation_J_per_m2": "The energy to part the interface into two relaxed slabs, with the film still strained.", "shortest_distance_across_A": "The shortest distance between an atom of the substrate and one of the film.", "interface_dipole_eV": "How far joining raises the film's levels against the substrate's, from where a common vacuum level puts them."}, "search": ["the learned potential PET-MAD, with D3's dispersion, relaxed 32 placings, and has a work of separation of 0.35 J/m² for this one", "BaNiO₃ ends, before relaxing and in one cell of its face, in BaO, O₂ at 0.9 Å, Ni₂ at 1.6 Å, O₂ at 2.3 Å", "Sb ends, before relaxing and in one cell of its face, in Sb, Sb at 1.5 Å"], "other_endings": [], "bonding": "shortest distance across 3.03 Å (Sb–O, the film's atom first); contacts within 1.17 times their covalent radii and 0.7 Å of both atoms' shortest: Sb–Ba 5.6 per nm² at 3.65–4.07 Å", "structure": {"cell_A": [[9.527, 5.616, 0.0], [-9.527, 5.616, 0.0], [0.0, 0.0, 53.76]], "symbols": "Ba O O O Ni Ni O O O Ba Ba O O O Ni Ni O O O Ba Ba O O O Ni Ni O O O Ba Ba O O O Ni Ni O O O Ba Ba O O O Ni Ni O O O Ba Ba O O O Ni Ni O O O Ba Ba O O O Ni Ni O O O Ba Ba O O O Ni Ni O O O Ba Ba O O O Ni Ni O O O Ba Ba O O O Ni Ni O O O Ba Ba O O O Ni Ni O O O Ba Ba O O O Ni Ni O O O Ba Ba O O O Ni Ni O O O Ba Ba O O O Ni Ni O O O Ba Ba O O O Ni Ni O O O Ba Ba O O O Ni Ni O O O Ba Ba O O O Ni Ni O O O Ba Ba O O O Ni Ni O O O Ba Ba O O O Ni Ni O O O Ba Ba O O O Ni Ni O O O Ba Sb Sb Sb Sb Sb Sb Sb Sb Sb Sb Sb Sb Sb Sb Sb Sb Sb Sb Sb Sb Sb Sb Sb Sb Sb Sb Sb Sb Sb Sb Sb Sb Sb Sb Sb Sb Sb Sb Sb Sb Sb Sb Sb Sb Sb Sb Sb Sb Sb Sb Sb Sb Sb Sb Sb Sb", "substrate_atoms": 200, "positions_from_the_learned_potential_A": [[-1.19, 8.43, 7.44], [8.34, 5.62, 7.43], [5.96, 4.34, 8.16], [-3.57, 6.89, 8.16], [7.14, 5.62, 8.84], [4.77, 5.62, 8.84], [-1.19, 6.87, 9.57], [-1.19, 9.97, 9.57], [5.96, 5.62, 10.31], [-3.58, 8.42, 10.55], [8.34, 5.62, 12.15], [-1.19, 8.42, 12.33], [-3.57, 7.17, 13.05], [5.95, 4.06, 13.05], [-2.38, 8.42, 13.77], [-4.76, 8.42, 13.77], [-1.19, 9.67, 14.49], [-1.19, 7.17, 14.49], [-3.57, 8.42, 15.21], [-3.57, 5.62, 15.39], [-1.19, 8.42, 17.01], [8.34, 5.62, 17.19], [5.95, 4.37, 17.91], [-3.57, 6.86, 17.91], [7.15, 5.62, 18.63], [4.76, 5.62, 18.63], [-1.19, 6.86, 19.35], [-1.19, 9.98, 19.35], [5.95, 5.62, 20.07], [-3.57, 8.42, 20.25], [8.34, 5.62, 21.87], [-1.19, 8.42, 22.05], [-3.57, 7.17, 22.77], [5.95, 4.06, 22.77], [-2.38, 8.42, 23.49], [-4.76, 8.42, 23.49], [-1.19, 9.67, 24.22], [-1.19, 7.17, 24.22], [-3.57, 8.42, 24.94], [-3.56, 5.62, 25.15], [-1.16, 8.42, 26.72], [8.35, 5.62, 26.96], [5.97, 4.36, 27.69], [-3.56, 6.87, 27.69], [-2.36, 5.61, 28.43], [-4.76, 5.61, 28.43], [-1.18, 6.88, 29.12], [-1.18, 9.96, 29.11], [-3.57, 5.62, 29.84], [-3.54, 8.42, 29.82], [3.57, 2.81, 7.44], [3.57, 5.62, 7.43], [1.19, 4.34, 8.16], [1.19, 1.27, 8.16], [2.38, 5.62, 8.84], [0.01, 5.62, 8.84], [-5.95, 6.87, 9.57], [3.58, 4.36, 9.57], [1.2, 5.62, 10.31], [1.19, 2.81, 10.55], [3.57, 5.62, 12.15], [3.57, 2.81, 12.33], [1.19, 1.56, 13.05], [1.19, 4.06, 13.05], [2.38, 2.81, 13.77], [-0.0, 2.81, 13.77], [3.57, 4.06, 14.49], [-5.95, 7.17, 14.49], [1.19, 2.81, 15.21], [-8.34, 5.62, 15.39], [3.57, 2.81, 17.01], [3.57, 5.62, 17.19], [1.19, 4.37, 17.91], [1.19, 1.25, 17.91], [2.38, 5.62, 18.63], [-0.0, 5.62, 18.63], [-5.95, 6.86, 19.35], [3.57, 4.37, 19.35], [1.19, 5.62, 20.07], [1.19, 2.81, 20.25], [3.57, 5.62, 21.87], [3.57, 2.81, 22.05], [1.19, 1.56, 22.77], [1.19, 4.06, 22.77], [2.38, 2.81, 23.49], [-0.0, 2.81, 23.49], [3.57, 4.06, 24.22], [-5.95, 7.17, 24.22], [1.19, 2.81, 24.94], [-8.32, 5.62, 25.15], [3.58, 2.81, 26.73], [3.59, 5.61, 26.97], [1.2, 4.36, 27.7], [1.2, 1.26, 27.69], [-7.13, 5.62, 28.43], [-9.52, 5.61, 28.43], [-5.94, 6.89, 29.11], [3.59, 4.34, 29.12], [-8.32, 5.62, 29.84], [1.15, 2.8, 29.84], [3.57, 8.43, 7.44], [-5.95, 5.62, 7.43], [1.19, 9.96, 8.16], [1.19, 6.89, 8.16], [-7.15, 5.62, 8.84], [-9.52, 5.62, 8.84], [3.58, 6.87, 9.57], [-5.95, 4.36, 9.57], [-8.33, 5.62, 10.31], [1.19, 8.42, 10.55], [-5.95, 5.62, 12.15], [3.57, 8.42, 12.33], [1.19, 7.17, 13.05], [1.19, 9.67, 13.05], [2.38, 8.42, 13.77], [0.0, 8.42, 13.77], [-5.95, 4.06, 14.49], [3.57, 7.17, 14.49], [1.19, 8.42, 15.21], [1.19, 5.62, 15.39], [3.57, 8.42, 17.01], [-5.95, 5.62, 17.19], [1.19, 9.98, 17.91], [1.19, 6.86, 17.91], [-7.15, 5.62, 18.63], [-0.0, 11.23, 18.63], [3.57, 6.86, 19.35], [-5.95, 4.37, 19.35], [-8.34, 5.62, 20.07], [1.19, 8.42, 20.25], [-5.95, 5.62, 21.87], [3.57, 8.42, 22.05], [1.19, 7.17, 22.77], [1.19, 9.67, 22.77], [2.38, 8.42, 23.49], [-0.0, 8.42, 23.49], [-5.95, 4.06, 24.22], [3.57, 7.17, 24.22], [1.19, 8.42, 24.94], [1.21, 5.61, 25.15], [3.6, 8.42, 26.72], [-5.94, 5.61, 26.96], [1.2, 9.97, 27.69], [1.2, 6.87, 27.7], [2.4, 5.61, 28.43], [0.01, 5.61, 28.44], [3.59, 6.89, 29.12], [-5.94, 4.34, 29.11], [1.21, 5.62, 29.85], [1.29, 8.43, 29.83], [-1.19, 2.81, 7.44], [-1.19, 5.62, 7.43], [-3.57, 4.34, 8.16], [5.96, 6.89, 8.16], [-2.39, 5.62, 8.84], [-4.75, 5.62, 8.84], [-1.19, 1.26, 9.57], [-1.19, 4.36, 9.57], [-3.57, 5.62, 10.31], [-3.58, 2.81, 10.55], [-1.19, 5.62, 12.15], [-1.19, 2.81, 12.33], [5.95, 7.17, 13.05], [-3.57, 4.06, 13.05], [-2.38, 2.81, 13.77], [4.76, 8.42, 13.77], [-1.19, 4.06, 14.49], [-1.19, 1.56, 14.49], [-3.57, 2.81, 15.21], [5.95, 5.62, 15.39], [-1.19, 2.81, 17.01], [-1.19, 5.62, 17.19], [-3.57, 4.37, 17.91], [5.95, 6.86, 17.91], [-2.38, 5.62, 18.63], [-4.76, 5.62, 18.63], [-1.19, 1.25, 19.35], [-1.19, 4.37, 19.35], [-3.57, 5.62, 20.07], [-3.57, 2.81, 20.25], [-1.19, 5.62, 21.87], [-1.19, 2.81, 22.05], [5.95, 7.17, 22.77], [-3.57, 4.06, 22.77], [-2.38, 2.81, 23.49], [4.76, 8.42, 23.49], [-1.19, 4.06, 24.22], [-1.19, 1.56, 24.22], [-3.57, 2.81, 24.94], [5.97, 5.61, 25.15], [-1.18, 2.81, 26.72], [-1.18, 5.61, 26.97], [-3.56, 4.36, 27.69], [5.97, 6.88, 27.69], [7.17, 5.62, 28.43], [4.77, 5.62, 28.43], [-1.17, 1.27, 29.11], [-1.18, 4.34, 29.12], [5.98, 5.62, 29.84], [-3.55, 2.82, 29.84], [3.52, 6.22, 46.33], [1.25, 5.41, 44.76], [3.05, 3.78, 42.35], [0.77, 2.97, 40.79], [1.23, 5.38, 38.44], [3.04, 3.75, 36.88], [3.42, 6.13, 34.5], [1.19, 5.36, 32.84], [-0.56, 7.03, 46.33], [-2.83, 6.21, 44.76], [-1.03, 4.59, 42.35], [-3.32, 3.77, 40.79], [-2.85, 6.18, 38.44], [-1.05, 4.56, 36.88], [-0.62, 6.91, 34.5], [-2.86, 6.12, 32.85], [0.8, 3.01, 46.33], [-1.47, 2.2, 44.76], [0.33, 0.58, 42.35], [7.57, 5.37, 40.79], [-1.49, 2.17, 38.44], [0.31, 0.56, 36.88], [0.78, 2.95, 34.46], [-1.51, 2.09, 32.94], [-4.64, 7.83, 46.33], [-6.92, 7.02, 44.76], [-5.12, 5.39, 42.35], [-7.4, 4.57, 40.79], [-6.94, 6.99, 38.44], [-5.13, 5.37, 36.88], [-4.66, 7.74, 34.47], [-6.94, 6.9, 32.91], [-3.28, 3.82, 46.33], [3.97, 8.62, 44.76], [5.77, 6.99, 42.35], [3.49, 6.18, 40.79], [3.95, 8.59, 38.44], [5.75, 6.98, 36.89], [-3.33, 3.75, 34.45], [3.86, 8.51, 32.97], [7.61, 5.42, 46.33], [5.33, 4.61, 44.76], [-2.39, 8.6, 42.35], [-4.68, 7.78, 40.79], [5.31, 4.58, 38.44], [-2.41, 8.57, 36.88], [7.51, 5.36, 34.52], [5.25, 4.56, 32.94], [-7.36, 4.62, 46.33], [-0.11, 9.42, 44.76], [1.69, 7.8, 42.35], [-0.59, 6.98, 40.79], [-0.13, 9.39, 38.44], [1.67, 7.77, 36.89], [-7.44, 4.55, 34.51], [-0.23, 9.34, 33.01]], "relaxed_positions_A": [[-1.19, 8.43, 7.44], [8.34, 5.62, 7.43], [5.96, 4.34, 8.16], [-3.57, 6.89, 8.16], [7.14, 5.62, 8.84], [4.77, 5.62, 8.84], [-1.19, 6.87, 9.57], [-1.19, 9.97, 9.57], [5.96, 5.62, 10.31], [-3.58, 8.42, 10.55], [8.34, 5.62, 12.15], [-1.19, 8.42, 12.33], [-3.57, 7.17, 13.05], [5.95, 4.06, 13.05], [-2.38, 8.42, 13.77], [-4.76, 8.42, 13.77], [-1.19, 9.67, 14.49], [-1.19, 7.17, 14.49], [-3.57, 8.42, 15.21], [-3.57, 5.62, 15.39], [-1.19, 8.42, 17.01], [8.34, 5.62, 17.19], [5.95, 4.37, 17.91], [-3.57, 6.86, 17.91], [7.15, 5.62, 18.63], [4.76, 5.62, 18.63], [-1.19, 6.86, 19.35], [-1.19, 9.98, 19.35], [5.95, 5.62, 20.07], [-3.57, 8.42, 20.25], [8.34, 5.62, 21.87], [-1.19, 8.42, 22.05], [-3.57, 7.17, 22.77], [5.95, 4.06, 22.77], [-2.38, 8.42, 23.49], [-4.76, 8.42, 23.49], [-1.19, 9.67, 24.22], [-1.19, 7.17, 24.22], [-3.57, 8.42, 24.94], [-3.56, 5.62, 25.14], [-1.16, 8.42, 26.72], [8.35, 5.61, 26.94], [5.97, 4.37, 27.67], [-3.56, 6.86, 27.67], [-2.36, 5.61, 28.41], [-4.76, 5.61, 28.41], [-1.18, 6.88, 29.1], [-1.18, 9.97, 29.09], [-3.56, 5.61, 29.82], [-3.53, 8.42, 29.79], [3.57, 2.81, 7.44], [3.57, 5.62, 7.43], [1.19, 4.34, 8.16], [1.19, 1.27, 8.16], [2.38, 5.62, 8.84], [0.01, 5.62, 8.84], [-5.95, 6.87, 9.57], [3.58, 4.36, 9.57], [1.2, 5.62, 10.31], [1.19, 2.81, 10.55], [3.57, 5.62, 12.15], [3.57, 2.81, 12.33], [1.19, 1.56, 13.05], [1.19, 4.06, 13.05], [2.38, 2.81, 13.77], [0.0, 2.81, 13.77], [3.57, 4.06, 14.49], [-5.95, 7.17, 14.49], [1.19, 2.81, 15.21], [-8.34, 5.62, 15.39], [3.57, 2.81, 17.01], [3.57, 5.62, 17.19], [1.19, 4.37, 17.91], [1.19, 1.25, 17.91], [2.38, 5.62, 18.63], [0.0, 5.62, 18.63], [-5.95, 6.86, 19.35], [3.57, 4.37, 19.35], [1.19, 5.62, 20.07], [1.19, 2.81, 20.25], [3.57, 5.62, 21.87], [3.57, 2.81, 22.05], [1.19, 1.56, 22.77], [1.19, 4.06, 22.77], [2.38, 2.81, 23.49], [0.0, 2.81, 23.49], [3.57, 4.06, 24.22], [-5.95, 7.17, 24.22], [1.19, 2.81, 24.94], [-8.32, 5.62, 25.14], [3.58, 2.81, 26.72], [3.58, 5.61, 26.95], [1.2, 4.36, 27.68], [1.21, 1.25, 27.67], [-7.12, 5.62, 28.41], [-9.52, 5.61, 28.4], [-5.94, 6.88, 29.09], [3.59, 4.35, 29.1], [-8.32, 5.61, 29.81], [1.15, 2.79, 29.81], [3.57, 8.43, 7.44], [-5.95, 5.62, 7.43], [1.19, 9.96, 8.16], [1.19, 6.89, 8.16], [-7.15, 5.62, 8.84], [-9.52, 5.62, 8.84], [3.58, 6.87, 9.57], [-5.95, 4.36, 9.57], [-8.33, 5.62, 10.31], [1.19, 8.42, 10.55], [-5.95, 5.62, 12.15], [3.57, 8.42, 12.33], [1.19, 7.17, 13.05], [1.19, 9.67, 13.05], [2.38, 8.42, 13.77], [0.0, 8.42, 13.77], [-5.95, 4.06, 14.49], [3.57, 7.17, 14.49], [1.19, 8.42, 15.21], [1.19, 5.62, 15.39], [3.57, 8.42, 17.01], [-5.95, 5.62, 17.19], [1.19, 9.98, 17.91], [1.19, 6.86, 17.91], [-7.15, 5.62, 18.63], [0.0, 11.23, 18.63], [3.57, 6.86, 19.35], [-5.95, 4.37, 19.35], [-8.34, 5.62, 20.07], [1.19, 8.42, 20.25], [-5.95, 5.62, 21.87], [3.57, 8.42, 22.05], [1.19, 7.17, 22.77], [1.19, 9.67, 22.77], [2.38, 8.42, 23.49], [0.0, 8.42, 23.49], [-5.95, 4.06, 24.22], [3.57, 7.17, 24.22], [1.19, 8.42, 24.94], [1.2, 5.61, 25.14], [3.6, 8.42, 26.71], [-5.94, 5.61, 26.94], [1.21, 9.98, 27.67], [1.2, 6.86, 27.68], [2.4, 5.61, 28.41], [0.01, 5.62, 28.42], [3.59, 6.88, 29.1], [-5.94, 4.35, 29.09], [1.21, 5.61, 29.82], [1.3, 8.43, 29.8], [-1.19, 2.81, 7.44], [-1.19, 5.62, 7.43], [-3.57, 4.34, 8.16], [5.96, 6.89, 8.16], [-2.39, 5.62, 8.84], [-4.75, 5.62, 8.84], [-1.19, 1.26, 9.57], [-1.19, 4.36, 9.57], [-3.57, 5.62, 10.31], [-3.58, 2.81, 10.55], [-1.19, 5.62, 12.15], [-1.19, 2.81, 12.33], [5.95, 7.17, 13.05], [-3.57, 4.06, 13.05], [-2.38, 2.81, 13.77], [4.76, 8.42, 13.77], [-1.19, 4.06, 14.49], [-1.19, 1.56, 14.49], [-3.57, 2.81, 15.21], [5.95, 5.62, 15.39], [-1.19, 2.81, 17.01], [-1.19, 5.62, 17.19], [-3.57, 4.37, 17.91], [5.95, 6.86, 17.91], [-2.38, 5.62, 18.63], [-4.76, 5.62, 18.63], [-1.19, 1.25, 19.35], [-1.19, 4.37, 19.35], [-3.57, 5.62, 20.07], [-3.57, 2.81, 20.25], [-1.19, 5.62, 21.87], [-1.19, 2.81, 22.05], [5.95, 7.17, 22.77], [-3.57, 4.06, 22.77], [-2.38, 2.81, 23.49], [4.76, 8.42, 23.49], [-1.19, 4.06, 24.22], [-1.19, 1.56, 24.22], [-3.57, 2.81, 24.94], [5.97, 5.61, 25.14], [-1.19, 2.81, 26.71], [-1.18, 5.61, 26.96], [-3.56, 4.36, 27.68], [5.96, 6.87, 27.67], [7.17, 5.62, 28.4], [4.77, 5.62, 28.41], [-1.17, 1.26, 29.09], [-1.18, 4.35, 29.11], [5.97, 5.62, 29.81], [-3.55, 2.8, 29.81], [3.53, 6.24, 46.32], [1.25, 5.43, 44.76], [3.05, 3.8, 42.34], [0.77, 2.98, 40.79], [1.23, 5.4, 38.44], [3.03, 3.77, 36.88], [3.41, 6.13, 34.5], [1.18, 5.35, 32.84], [-0.56, 7.04, 46.32], [-2.83, 6.23, 44.76], [-1.03, 4.6, 42.34], [-3.31, 3.79, 40.79], [-2.85, 6.2, 38.44], [-1.05, 4.58, 36.88], [-0.63, 6.91, 34.49], [-2.87, 6.12, 32.84], [0.8, 3.03, 46.32], [-1.47, 2.22, 44.76], [0.33, 0.59, 42.34], [7.57, 5.39, 40.79], [-1.49, 2.19, 38.44], [0.3, 0.58, 36.88], [0.78, 2.94, 34.45], [-1.51, 2.09, 32.93], [-4.64, 7.84, 46.32], [-6.91, 7.03, 44.76], [-5.11, 5.41, 42.34], [-7.4, 4.59, 40.79], [-6.94, 7.0, 38.44], [-5.14, 5.39, 36.87], [-4.67, 7.73, 34.47], [-6.93, 6.9, 32.9], [-3.28, 3.83, 46.32], [3.97, 8.64, 44.76], [5.77, 7.01, 42.34], [3.49, 6.19, 40.79], [3.95, 8.61, 38.44], [5.74, 6.99, 36.88], [-3.33, 3.74, 34.44], [3.86, 8.51, 32.96], [7.61, 5.44, 46.32], [5.34, 4.63, 44.76], [-2.39, 8.61, 42.34], [-4.67, 7.8, 40.79], [5.31, 4.6, 38.44], [-2.41, 8.59, 36.88], [7.5, 5.35, 34.52], [5.23, 4.57, 32.93], [-7.36, 4.64, 46.32], [-0.11, 9.44, 44.76], [1.69, 7.81, 42.34], [-0.59, 6.99, 40.79], [-0.13, 9.41, 38.44], [1.66, 7.79, 36.88], [-7.45, 4.55, 34.49], [-0.24, 9.34, 32.98]], "largest_force_eV_per_A": 0.027}, "notes_on_the_results": {"warnings": ["Sb has few states at its Fermi level, which its faces, strain or doping can therefore move, and it's calculated without spin–orbit coupling."]}, "run_times": ["structure search with the learned potential PET-MAD and D3 (256 atoms): 362 s on 16 vCPUs (Intel Xeon).", "r²SCAN+rVV10 potentials and edges of a bulk crystal in our DFT code (10 atoms): 5 s on 16 vCPUs (AMD EPYC).", "HSE06 band edges of a bulk crystal in our DFT code (10 atoms): 9 s on 16 vCPUs (AMD EPYC).", "r²SCAN+rVV10 relaxation of a slab in our DFT code, 3 runs (56 to 256 atoms): 43 to 739 s each on 16 vCPUs (Intel Xeon).", "r²SCAN+rVV10 single point of a slab in our DFT code, 2 runs (200 to 256 atoms): 109 to 657 s each on 60 vCPUs (AMD EPYC).", "r²SCAN+rVV10 single point of a slab in our DFT code (56 atoms): 72 s on 16 vCPUs (Intel Xeon)."]}